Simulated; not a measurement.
{"formula": "Bi4CoS7", "space_group": "C2/m", "property": "Bader charges", "method": {"name": "r²SCAN, with Bader's analysis of the density", "program": "our DFT code", "known_error": "In our tests on over 100 crystals, our DFT code's and VASP's mean charges of an element differed by 0.01 e in the median, and by about 0.3 e at most, in perchlorates, where our DFT code's match a calculation with all the electrons."}, "notes": ["Sites are numbered by element in the order of the structure's list, and are given only where an element's atoms differ by 0.05 e or more.", "A Bader charge is not an oxidation state: in a salt it's usually smaller, and in an alloy it also counts how the atoms share the space.", "Our own script averages the atoms' charges, and gives any maximum of the density on a bond between two like atoms of a non-metal or metalloid to those atoms.", "The values leave out spin–orbit coupling.", "The remaining notes are on the crystal's structure and ground state.", "The ground state's two gaps alone don't show whether spin–orbit coupling has inverted the bands.", "r²SCAN's large moments can open a gap in a chalcogenide or pnictide of Fe, Co or Ni that is really a metal, as FeSe is, though a real gap may also be over twice as wide.", "r²SCAN can choose the wrong magnetic order, or give one to a crystal that really has none."], "caution": "Some of these results are doubtful; see the notes after them.", "values": {"mean_charges_e": null}, "structure": {"cell": {"a": 12.672, "b": 3.971, "c": 11.954, "beta": 104.19}, "sites": [["Bi", "4i", 0.1202, 0, 0.422], ["Bi", "4i", 0.3199, 0, 0.1579], ["Co", "2a", 0, 0, 0], ["S", "2d", 0, 0.5, 0.5], ["S", "4i", 0.0291, 0, 0.8125], ["S", "4i", 0.2517, 0, 0.6389], ["S", "4i", 0.3561, 0, 0.9522]], "relaxed_in": "r²SCAN", "starting_structure": "a guess, made by putting other elements into another crystal's structure, and relaxing or resizing it with learned potentials"}, "ground_state": {"method": "r²SCAN", "program": "our DFT code", "energy_above_hull_meV_per_atom": 47, "magnetic_order": "antiferromagnetic"}, "notes_on_the_results": {"notes": ["A run for this analysis departs from the ground state's: the energy differs by over 25 meV per atom. So one of the two isn't converged, or they are in different states. For that reason its figures, which follow, don't count as the crystal's values.", "Bader charges, in e, as each element's mean: Bi +1.36, Co +0.98 and S −0.92.", "Where an element's atoms differ, their charges by site are: S1 −1.00, S2 −0.89, S3 −0.93 and S4 −0.91.", "The atoms' regions have mean volumes, in Å³, of: Bi 22.5, Co 12.0 and S 27.1."]}, "run_times": {"this_property": ["Our DFT code, r²SCAN single point with Bader charges (24 atoms, 80 k-points, spin-polarised): 63 s on 16 vCPUs (AMD EPYC)."]}}